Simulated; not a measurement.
{"formula": "VSe3", "space_group": "P2_1/m", "property": "orbital make-up of the electronic states", "method": {"name": "r²SCAN+rVV10, with Löwdin's projections of the states", "program": "our DFT code", "known_error": "In our tests on 61 crystals, our DFT code and VASP agreed within 0.05 eV on a centre and 1 point on a share nine times in ten, but another choice of orbitals often changes a share by 10 to 60% of itself, and typically moves a centre by 0.1 eV, or by 0.3 for an early metal's d and 0.7 for a metal's p."}, "notes": ["Our DFT code projects the states on free atoms' orbitals, made orthogonal by Löwdin's method, and our own script averages over energy, so counts and shares are approximate.", "A shell's centre is the mean energy of the middle 80% of its filled states, over all its element's atoms, and its marks are the means around their 10% and 90% points. Its count includes its share of the bonds, so a formally empty shell has one too.", "Energies are from the Fermi level, and states are counted down to −17 eV. A shell may have gaps between its marks, so its centre is a mean and needn't be a level. Weight in a distant band can pull a mark far out, and the centre too.", "Densities of states are of both spins, and are converged to about 5%, except beside narrow peaks and in dips. Those at the Fermi level are averaged over about 0.1 eV, so beside a steep edge they take in its tail.", "The rest of the states lies in shells that aren't named, such as most elements' outer s, or in no orbital, as between the atoms. Most metals' empty p shells aren't projected on, so their neighbours' counts and shares take in part of that weight.", "These states are calculated without spin–orbit coupling, which would split Se 4p.", "The remaining notes are on the crystal's structure and ground state.", "Without a U, r²SCAN+rVV10 can turn an insulating sulfide or selenide with moments into a metal, as r²SCAN did GaV₄S₈ in our tests, though most such metals had no gap in HSE06 either.", "r²SCAN+rVV10 can give a metal moments that are too large, or that the real one lacks, and can choose the wrong order."], "caution": "The crystal's structure or ground state is in some doubt; see the notes after the results.", "structure": {"cell": {"a": 9.854, "b": 3.375, "c": 15.349, "beta": 108.36}, "sites": [["V", "2e", 0.1507, 0.25, 0.1167], ["V", "2e", 0.1792, 0.25, 0.7919], ["V", "2e", 0.7968, 0.25, 0.4635], ["Se", "2e", 0.023, 0.25, 0.2442], ["Se", "2e", 0.0553, 0.25, 0.5902], ["Se", "2e", 0.0542, 0.25, 0.9341], ["Se", "2e", 0.2504, 0.25, 0.425], ["Se", "2e", 0.4079, 0.25, 0.5756], ["Se", "2e", 0.6737, 0.25, 0.0968], ["Se", "2e", 0.6741, 0.25, 0.9138], ["Se", "2e", 0.6924, 0.25, 0.28], ["Se", "2e", 0.7026, 0.25, 0.7655]], "relaxed_in": "r²SCAN+rVV10", "starting_structure": "a guess, made by putting other elements into another crystal's structure, and relaxing or resizing it with learned potentials"}, "values": {"filled_shells": {"V 3d": {"electrons_per_atom": 3.8, "centre_eV": -2.26, "lower_mark_eV": -6.0, "upper_mark_eV": -0.4}, "Se 4p": {"electrons_per_atom": 4.3, "centre_eV": -3.51, "lower_mark_eV": -6.3, "upper_mark_eV": -1.1}}, "states_at_the_fermi_level_per_eV_per_atom": 0.36, "mean_states_per_eV_per_atom_in_ranges_from_the_fermi_level": {"−1.5 to 0 eV": 0.55, "−0.3 to 0 eV": 0.45, "0 to 0.3 eV": 0.28, "0 to 1.5 eV": 0.55}, "shares_at_the_fermi_level_percent": {"V 3d": 53, "Se 4p": 44, "the rest": 3}, "states_at_the_fermi_level_per_eV_per_atom_of_its_element": {"V 3d": 0.76, "Se 4p": 0.21}}, "ground_state": {"method": "r²SCAN+rVV10", "program": "our DFT code", "energy_above_hull_meV_per_atom": 66, "magnetic_order": "antiferromagnetic"}, "notes_on_the_results": {"notes": ["Within 1.5 eV of the Fermi level the density of states, per eV and atom and averaged over about 0.1 eV, is highest (0.94) at +0.80 eV. Within 1.5 eV of the Fermi level it is lowest (0.11) at +0.35 eV.", "The remaining notes are on the crystal's structure and ground state.", "Another structure of this formula, one built by analogy with a form of TaSe₃, in space group P2_1/m too but with its atoms arranged differently, lies 18 meV per atom below the crystal.", "In its magnetic order, a distortion shifts atoms by up to 0.01 Å, which is averaged out in the structure that is given."]}, "run_times": {"this_property": ["Our DFT code, r²SCAN+rVV10 single point with density of states (48 atoms, 72 k-points, 385-point k-mesh for the density of states, spin-polarised): 27 min on 16 vCPUs (AMD EPYC)."]}}